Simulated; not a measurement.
{"reaction": "V(N(CH3)2)4 + OH → V(CH3NCH2)(N(CH3)2)3 + H2O", "what": "Abstraction in the gas: OH takes H from C.", "about": "One reaction of two uncharged molecules in the gas. The first is a precursor for atomic layer or chemical vapour deposition, a fragment of one or the product of its earlier exchanges, and the other a co-reactant, etchant, by-product or radical that it may meet. Such reactions run where doses overlap, and are only analogues of those on a surface. The reaction was listed by rule, so the same pair may react faster in another way, and its molecules may never have been made. Each is taken as a monomer, though some, such as BH3 and many of Al's, dimerise. Formulas show which atoms are joined, and no multiple bonds.", "method": {"program": "PySCF 2.15.1, in Gaussian basis sets with density fitting. Elements beyond Kr have scalar-relativistic core potentials, and lighter ones no relativity.", "search": "The learned potential OrbMol-v2 searched each molecule's shapes, conformers and spins. It sought the path from random guesses with the bonds half made, and by drawing the free molecules together, and followed each saddle down on both sides. Isomers of one complex are taken to interconvert freely.", "structures": "The lowest few forms of each molecule and the lowest path's saddles were relaxed in ωB97X-D3(BJ), in def2-TZVP with def2-SVP on C and H. So were that path's intermediates, and the reactants' complex and the deepest one where the potential binds them by over 34 kJ/mol, in one whole spin. That functional also gave the harmonic vibrations (by finite differences), the dipoles, the Mayer bond orders and the Hirshfeld charges, whose free atoms are spherical, spin-restricted Hartree–Fock ones.", "energies": "Single points on those structures in def2-TZVPD, with no counterpoise correction. ωB97M-V is the main method, and each molecule has the spin that is lowest in it. Open shells are unrestricted, and so is a singlet saddle, pair's complex or molecule with a partly filled d shell, where ωB97X-D3(BJ) finds that lower. Those states were tested for stability only in that functional, from which the others start. The d⁰ molecules of Cr, Ru and Os were tested too, unless a doubt says otherwise, but are taken as open shells only where all four functionals prefer that by 8 kJ/mol or more, since exact exchange favours it. Other singlet molecules are restricted and untested. r²SCAN has no exact exchange, and usually puts barriers too low. Spin–orbit coupling is left out, but for the levels of free O, OH and halogen atoms, which are from separate first-order PBE0 runs in our DFT code.", "thermal_terms": "Ideal gases at 1 bar, of rigid rotors with unscaled harmonic vibrations, each in one conformer. The entropy of modes under about 100 cm⁻¹ is damped by Grimme's formula. All the methods share these terms.", "rates": "Transition-state theory from the free reactants over each saddle, with Eckart's tunnelling. That is in series with their meeting, as hard spheres 5 Å across, and with the products' parting, by detailed balance with such a meeting (or for a single product, with its falling apart at kT/h). They're forward rates, in the limit of high pressure, with any complex in a steady state. An error of 10 kJ/mol changes one eightfold at 300 °C. The shared entropies' error can be tenfold too, and isn't in the spread."}, "known_errors": ["Against measurements on small molecules, ωB97M-V missed three of our five marks. Its reaction enthalpies are off by 7 kJ/mol on average (8%) in 27 cases with no transition metal, which passed, and by 20 (24%) in 14 with one, which missed. Its 16 rates of abstraction are off threefold on average, which passed. Its 12 other rates are off twentyfold, and their changes between like cases by 106%, which missed. The worst are its only two of transition metals: Ti(NMe2)4 with NH3 is ten million times too slow, for no known reason, and Fe(CO)4 with H2, which changes spin, 20,000 times too fast. Its 20 activation energies are off by 7 kJ/mol (42%), which missed. In that order CCSD(T), which lacks that Ti case, is off by 6%, 16%, elevenfold, eightfold and 21%. Four more cases have no calculated rate. Nearly all the rates are of silanes and germanes, and none is of Mo, W, Ru, Rh or Ir, nor of an exchange between centres, a silylation, an addition to an oxo or a transfer of O.", "In 47 random cases with a rate, most of them small, a separate search from other random starts gave one over ten times higher in 1 (2%), by 300,000 times, and over ten times lower in 2.", "DFT refines only the potential's lowest saddle for a stage, unless that fails. "], "molecules": {"V(N(CH3)2)4": {"spin": "doublet", "reacting_bonds": ["C–H 1.10 Å, order 0.94"], "charges_e": ["V +0.43", "C -0.07"], "dipole_D": 0.0, "symmetry_number": 4}, "OH": {"spin": "doublet", "dipole_D": 1.75, "symmetry_number": 1}, "V(CH3NCH2)(N(CH3)2)3": {"spin": "triplet", "other_spins_over_it_kJ_mol": {"singlet": {"ωB97M-V": 32.1, "PW6B95-D3(BJ)": 13.1, "PBE0-D3(BJ)": 7.2, "r²SCAN-D4": -42.0}}, "charges_e": ["V +0.36"], "dipole_D": 4.17, "symmetry_number": 1}, "H2O": {"spin": "singlet", "reacting_bonds": ["O–H 0.96 Å, order 1.00"], "dipole_D": 2.05, "symmetry_number": 2}}, "reaction_enthalpy_at_298_K_kJ_mol": {"ωB97M-V": -167.6, "PW6B95-D3(BJ)": -154.6, "PBE0-D3(BJ)": -139.4, "r²SCAN-D4": -116.6, "range": "51.0 kJ/mol, 35% of their mean size", "signs": "agree"}, "of_which_zero_point_kJ_mol": -1.0, "reaction_entropy_at_298_K_J_mol_K": 34.3, "ωB97M-V_reaction_free_energy_at_1_bar_kJ_mol": {"100 °C": -180.0, "200 °C": -182.9, "300 °C": -185.7, "400 °C": -188.3}, "paths": [{"whole_spin": "triplet", "tries": 88, "path": "The lowest found. A lower one may exist.", "stages": [{"no_barrier": "On the potential the free reactants can fall together into the products' complex with no barrier. ωB97X-D3(BJ) single points at 17 places on that approach, from +1 to -187 kJ/mol over those molecules in their lowest spins, show none over 4 kJ/mol, though one between two of them wouldn't show, and that functional and basis tend to bind more than ωB97M-V does."}], "lowest_complexes_found": [{"what": "the products' complex", "enthalpy_over_the_free_reactants_at_298_K_kJ_mol": {"ωB97M-V": -196.8, "PW6B95-D3(BJ)": -180.4, "PBE0-D3(BJ)": -171.3, "r²SCAN-D4": -146.8, "range": "50.0 kJ/mol, 29% of their mean size", "signs": "agree"}, "entropy_at_298_K_J_mol_K": -118.0, "parting": ["C–H 3.11 Å, order 0.00"], "forming": ["O–H 0.98 Å, order 0.96"], "charge_on_the_first_reactants_atoms_e": 0.22, "spin_on_them": 2.0}]}], "rates": {"no_saddle": "The methods enter only by the reaction's free energy, so their agreement says nothing of the rate's error.", "°C": [100, 200, 300, 400], "log10_rate_constant_cm3_per_molecule_and_s": {"hard spheres": [-9.3, -9.2, -9.2, -9.1]}, "ωB97M-V_log10_chance_per_collision": [0.0, 0.0, 0.0, 0.0], "ωB97M-V_limited_at_300_°C_by": "the reactants' meeting, so this is only a ceiling, and the need to line up can make the real rate far lower"}, "doubts": ["Some of these results are doubtful; see the notes after them."], "notes_on_the_results": {"doubts": ["V(CH3NCH2)(N(CH3)2)3 is lower as a singlet in r²SCAN-D4 (42 kJ/mol), but every method's values are for the triplet."]}, "run_times": ["search over shapes, conformers and spins, with the learned potential OrbMol-v2, 2 runs (36 to 37 atoms): 221 to 398 s each on 16 vCPUs (AMD EPYC).", "ωB97X-D3(BJ) relaxations and vibrations, and single points in four functionals, in PySCF, 2 runs (36 to 37 atoms): 9,527 to 18,574 s each on 16 vCPUs (AMD EPYC).", "search over shapes, conformers and spins, with the learned potential OrbMol-v2, 2 runs (2 to 3 atoms): 9 to 13 s each on 4 vCPUs (Intel Xeon).", "ωB97X-D3(BJ) relaxations and vibrations, and single points in four functionals, in PySCF, 2 runs (2 to 3 atoms): 7 to 18 s each on 4 vCPUs (AMD EPYC).", "search for a reaction's path, with the learned potential OrbMol-v2 (39 atoms): 2,654 s on 16 vCPUs (AMD EPYC).", "ωB97X-D3(BJ) single points along a path, in PySCF (39 atoms): 3,656 s on 32 vCPUs (AMD EPYC).", "ωB97X-D3(BJ) relaxation of a complex, its vibrations, and single points in four functionals, in PySCF (39 atoms): 8,345 s on 32 vCPUs (Intel Xeon).", "ωB97X-D3(BJ) relaxation of a complex, in PySCF (39 atoms): 10,619 s on 32 vCPUs (AMD EPYC)."]}